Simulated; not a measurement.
{"series": "On LiF(100), one Li atom takes one THF after another", "what_changes": "their number", "about": "These values are gathered from the members' own records, and the series may have further members that aren't given here. A pair of members is compared in the methods that have both. The methods disagree on it if two put it in opposite orders, each by more than any stated margin, and it's otherwise too close to tell if one is within that margin. Signs are counted likewise. A percentage is null where the mean size is within the margin. Agreement between methods doesn't show that they're right.", "quantities": [{"quantity": "the energy of the whole removal from this site, in eV", "methods_and_checks": ["A model of a step in thermal atomic layer etching. Materials and reagents are varied systematically, so this pair needn't be a known or workable etch. Each value is the energy of its equation's right side less the left, so a large positive one is a very unfavourable step. What isn't in square brackets is a gas. Each gas is the one written molecule, though some would condense or form dimers, as those of Al and Ga do strongly. Plane-wave PAW DFT, with no zero-point terms. Learned potentials proposed the structures, r²SCAN+rVV10 converged them, and any other method is a single point on those. RPBE has no dispersion term, so can put a state that dispersion binds, as it does a large adsorbed molecule, far too high. This sort of step hasn't been checked against measurements on surfaces. With two or more ligands on the atom, one search alone can miss a far lower form. "], "members": [{"member": "1", "note": "[surface] + THF → [vacancy] + LiF(THF).", "r²SCAN+rVV10": 3.29, "HSE06-D3(BJ)": 3.32, "rev-vdW-DF2": 2.94, "RPBE": 2.52, "ωB97M-V": 3.18}, {"member": "2", "note": "[surface] + 2 THF → [vacancy] + LiF(THF)₂.", "r²SCAN+rVV10": 2.51, "HSE06-D3(BJ)": 2.6, "rev-vdW-DF2": 2.26, "RPBE": 2.15, "ωB97M-V": 2.43}], "agreement": {"margin": 0.03, "all methods but RPBE": {"on_each_member's_sign": {"agree": 2, "disagree": 0}, "on_each_pair's_order": {"agree": 1, "disagree": 0}}, "all methods": {"on_each_member's_sign": {"agree": 2, "disagree": 0}, "on_each_pair's_order": {"agree": 1, "disagree": 0}}, "HSE06-D3(BJ) against r²SCAN+rVV10": {"on_each_member's_sign": {"agree": 2, "disagree": 0}, "on_each_pair's_order": {"agree": 1, "disagree": 0}, "mean_difference": 0.06, "mean_absolute_difference_as_percent_of_the_mean_size": 2.1, "mean_absolute_difference_in_changes_between_members_as_percent_of_their_mean_size": 7.7}, "rev-vdW-DF2 against r²SCAN+rVV10": {"on_each_member's_sign": {"agree": 2, "disagree": 0}, "on_each_pair's_order": {"agree": 1, "disagree": 0}, "mean_difference": -0.3, "mean_absolute_difference_as_percent_of_the_mean_size": 10.3, "mean_absolute_difference_in_changes_between_members_as_percent_of_their_mean_size": 12.8}, "ωB97M-V against r²SCAN+rVV10": {"on_each_member's_sign": {"agree": 2, "disagree": 0}, "on_each_pair's_order": {"agree": 1, "disagree": 0}, "mean_difference": -0.095, "mean_absolute_difference_as_percent_of_the_mean_size": 3.3, "mean_absolute_difference_in_changes_between_members_as_percent_of_their_mean_size": 3.8}, "RPBE against r²SCAN+rVV10": {"on_each_member's_sign": {"agree": 2, "disagree": 0}, "on_each_pair's_order": {"agree": 1, "disagree": 0}, "mean_difference": -0.565, "mean_absolute_difference_as_percent_of_the_mean_size": 19.5, "mean_absolute_difference_in_changes_between_members_as_percent_of_their_mean_size": 52.6}}}, {"quantity": "the energy of the whole removal from the bulk crystal, in eV", "methods_and_checks": ["A model of a step in thermal atomic layer etching. Materials and reagents are varied systematically, so this pair needn't be a known or workable etch. Each value is the energy of its equation's right side less the left, so a large positive one is a very unfavourable step. What isn't in square brackets is a gas. Each gas is the one written molecule, though some would condense or form dimers, as those of Al and Ga do strongly. Plane-wave PAW DFT, with no zero-point terms. Learned potentials proposed the structures, r²SCAN+rVV10 converged them, and any other method is a single point on those. RPBE has no dispersion term, so can put a state that dispersion binds, as it does a large adsorbed molecule, far too high. This sort of step hasn't been checked against measurements on surfaces. With two or more ligands on the atom, one search alone can miss a far lower form. "], "members": [{"member": "1", "note": "[Li's share of the crystal] + THF → LiF(THF).", "r²SCAN+rVV10": 2.12, "HSE06-D3(BJ)": 2.22, "rev-vdW-DF2": 1.88, "RPBE": 1.61, "ωB97M-V": 2.04}, {"member": "2", "note": "[Li's share of the crystal] + 2 THF → LiF(THF)₂.", "r²SCAN+rVV10": 1.35, "HSE06-D3(BJ)": 1.49, "rev-vdW-DF2": 1.2, "RPBE": 1.23, "ωB97M-V": 1.29}], "agreement": {"margin": 0.03, "all methods but RPBE": {"on_each_member's_sign": {"agree": 2, "disagree": 0}, "on_each_pair's_order": {"agree": 1, "disagree": 0}}, "all methods": {"on_each_member's_sign": {"agree": 2, "disagree": 0}, "on_each_pair's_order": {"agree": 1, "disagree": 0}}, "HSE06-D3(BJ) against r²SCAN+rVV10": {"on_each_member's_sign": {"agree": 2, "disagree": 0}, "on_each_pair's_order": {"agree": 1, "disagree": 0}, "mean_difference": 0.12, "mean_absolute_difference_as_percent_of_the_mean_size": 6.9, "mean_absolute_difference_in_changes_between_members_as_percent_of_their_mean_size": 5.2}, "rev-vdW-DF2 against r²SCAN+rVV10": {"on_each_member's_sign": {"agree": 2, "disagree": 0}, "on_each_pair's_order": {"agree": 1, "disagree": 0}, "mean_difference": -0.195, "mean_absolute_difference_as_percent_of_the_mean_size": 11.2, "mean_absolute_difference_in_changes_between_members_as_percent_of_their_mean_size": 11.7}, "ωB97M-V against r²SCAN+rVV10": {"on_each_member's_sign": {"agree": 2, "disagree": 0}, "on_each_pair's_order": {"agree": 1, "disagree": 0}, "mean_difference": -0.07, "mean_absolute_difference_as_percent_of_the_mean_size": 4.0, "mean_absolute_difference_in_changes_between_members_as_percent_of_their_mean_size": 2.6}, "RPBE against r²SCAN+rVV10": {"on_each_member's_sign": {"agree": 2, "disagree": 0}, "on_each_pair's_order": {"agree": 1, "disagree": 0}, "mean_difference": -0.315, "mean_absolute_difference_as_percent_of_the_mean_size": 18.2, "mean_absolute_difference_in_changes_between_members_as_percent_of_their_mean_size": 50.6}}}]}